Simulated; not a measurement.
{"formula": "Fr2KRuF6", "space_group": "Fm-3m", "property": "magnetic ordering temperature, exchange couplings and magnons", "method": {"name": "r²SCAN fit to collinear orders' energies, with a classical Monte Carlo", "program": "The DFT code and UppASD 6.0.2", "known_error": "On insulators in our tests, it came within a quarter of the measured ordering temperature for 8 of 17, and was mostly too high."}, "notes": ["These values belong to the calculated collinear order, which may well not be the real one, and another order would have others.", "The couplings are from the energies of collinear orders, with the relaxed crystal held. 10 runs were made, in cells of up to 40 atoms. The k-meshes have 24 to 64 points. The order's distortion, which is averaged out of the structure, is left out of these runs too. It lowers the calculated order, so the model can understate that order's stability and its ordering temperature.", "The Curie–Weiss temperature is much rougher than an ordering temperature, and can have the wrong sign where couplings compete.", "With the same couplings, quantum spins S would have mean-field and Curie–Weiss temperatures (S + 1)/S times as large as these classical ones.", "The values leave out spin–orbit coupling.", "The remaining notes are on the crystal's structure and ground state.", "Nearly all the compounds of Fr from which the hull is built are copies of like elements' compounds, so a missing competing phase is likelier than usual.", "The magnetic orders were compared without spin–orbit coupling, which is strong on Ru, and can change which is lowest.", "r²SCAN can choose the wrong magnetic order, or give one to a crystal that really has none."], "caution": "Some of these results are doubtful; see the notes after them.", "values": {"curie_temperature_K": null}, "structure": {"cell": {"a": 9.189}, "sites": [["Fr", "8c", 0.25, 0.25, 0.25], ["K", "4a", 0, 0, 0], ["Ru", "4b", 0.5, 0.5, 0.5], ["F", "24e", 0.2811, 0, 0]], "relaxed_in": "r²SCAN", "starting_structure": "a guess, made by putting other elements into another crystal's structure, with its cell estimated from like compounds, by learned potentials and a fit to DFT's volumes"}, "ground_state": {"method": "r²SCAN", "program": "dft", "energy_above_hull_meV_per_atom": 0, "magnetic_order": "ferromagnetic", "kind_of_order_is_decided_in_this_method": false}, "notes_on_the_results": {"notes": ["The fit is too poor for any of the figures below to be given as a value. Such a misfit comes from couplings of more than two spins, from orbitals that are filled differently in different orders, or from longer couplings than could be fitted.", "They are fitted to E = −Σ J e·e over pairs of unit vectors, so a positive J favours parallel spins. There are 2 couplings, out to 9.2 Å, which take in those of longer bonds. Of the couplings, 1 is too small to tell from none, and taken as none. The fit misses the energies by 64 meV per spin, where those energies span 210 meV per spin. The spins are Ru 1.0 μB, by the orders' net moments.", "The chief couplings in meV, each with the first atom's number of such neighbours: Ru–Ru −13.4 (12 at 6.50 Å).", "All of one atom's couplings add up to: Ru −161 meV.", "Cooled in UppASD, the model ends in a spiral or canted state, 110 meV per spin below this order. In that state the Ru–Ru pairs at 6.50 Å that are parallel in this order have a mean cosine of −0.33. The gain is under twice what the fit misses its own energies by, so it doesn't show which state is really lower.", "In a classical Monte Carlo (UppASD) the cooled state orders at 72 K, against 208 K in mean field. That state isn't the collinear order that was calculated. In one direction its order has next to no stiffness, since its layers or chains are hardly coupled or since couplings cancel, and a lone layer or chain of such spins never quite orders. So the Monte Carlo's figure is only an estimate: the temperature at which the order spreads across the finite sample that was simulated, or across one of its layers. Whether and where the real crystal orders would depend on its anisotropy and on quantum fluctuations, which are left out. The Curie–Weiss temperature is −624 K for these classical spins.", "The remaining notes are on the crystal's structure and ground state.", "The magnetic order is undecided, since the lowest states are too close to rank with confidence.", "A distortion to a lower symmetry strains the crystal by up to 0.9% and shifts atoms by up to 0.03 Å, which is averaged out in the structure that is given.", "Without a U, the gap in r²SCAN of a compound with moments on an open d shell can be several times too narrow."]}, "run_times": {"this_property": ["r²SCAN single point, 4 runs (20 atoms, spin-polarised): from 76 s (49 k-points) to 3.4 min (64 k-points) on 4 vCPUs (Intel Xeon), summing to 8.6 min.", "r²SCAN single point, 6 runs (40 atoms, spin-polarised): from 72 s (36 k-points) to 3.7 min (24 k-points) on 16 vCPUs (Intel Xeon), summing to 12 min.", "UppASD, classical Heisenberg Monte Carlo temperature scan with the model's ground state (1 spin and 6 couplings per cell, supercells of some thousands of spins): 33 s on 16 vCPUs (AMD EPYC).", "Together these used 4.0 vCPU-hours."]}}